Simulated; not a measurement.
{"series": "Ag at the grain boundaries of Mo (bcc)", "what_changes": "the boundary", "about": "These values are gathered from the members' own records, and the series may have further members that aren't given here. A pair of members is compared in the methods that have both. The methods disagree on it if two put it in opposite orders, each by more than any stated margin, and it's otherwise too close to tell if one is within that margin. Signs are counted likewise. A percentage is null where the mean size is within the margin. Agreement between methods doesn't show that they're right.", "quantities": [{"quantity": "segregation energy, in eV: the guest's lowest form at the boundary less its lowest in the bulk, so negative where it's bound", "methods_and_checks": ["r²SCAN relaxations, from a learned potential's search, with the other methods as single points on those structures, scaled to their own lattices. They're at 0 K, with one guest in a small periodic cell. In our tests on 14 cases in metals, twice the area moved the lowest segregation energy by 0.04 eV on average (6% of the mean size, and at most 0.20 eV), and the change in the work of separation by 0.05 eV on average (5% of the mean size, and at most 0.39 eV). Harder searches on other potentials found a form over 0.05 eV lower, in the bulk or at the boundary, in none of 40 random cases, and on the faces in 1 of 40. This sort missed its lab check, of segregation energies in metals. Differences between guests' enthalpies in one metal were off by 0.43 eV, or 139% of their measured size. The median of three of our higher-energy boundaries stood for a polycrystal. Ours is the lowest site's energy at 0 K, while a measurement is made hot, and averages over many sites."], "members": [{"member": "Σ3 (112)[1-10] symmetric tilt boundary", "r²SCAN": -0.39, "PBEsol": -0.37, "RPBE": -0.36}, {"member": "Σ3 (110) twist boundary", "r²SCAN": -0.33, "PBEsol": -0.3, "RPBE": -0.29}, {"member": "Σ5 (310)[001] symmetric tilt boundary", "r²SCAN": -0.73, "PBEsol": -0.67, "RPBE": -0.7}, {"member": "Σ13 (431)[-111] symmetric tilt boundary", "r²SCAN": -0.73, "PBEsol": -0.68, "RPBE": -0.73}, {"member": "Σ11 (332)[1-10] symmetric tilt boundary", "r²SCAN": -1.02, "PBEsol": -0.91, "RPBE": -0.86}, {"member": "Σ13 (510)[001] symmetric tilt boundary", "r²SCAN": -1.19, "PBEsol": -1.11, "RPBE": -1.18}, {"member": "Σ7 (321)[-111] symmetric tilt boundary", "r²SCAN": -0.82, "PBEsol": -0.76, "RPBE": -0.84}, {"member": "Σ3 (111)[1-10] symmetric tilt boundary", "r²SCAN": -1.32, "PBEsol": -1.16, "RPBE": -1.21}, {"member": "Σ11 (113)[1-10] symmetric tilt boundary", "r²SCAN": -1.43, "PBEsol": -1.32, "RPBE": -1.4}, {"member": "Σ17 (530)[001] symmetric tilt boundary", "r²SCAN": -0.89, "PBEsol": -0.83, "RPBE": -0.85}, {"member": "Σ9 (114)[1-10] symmetric tilt boundary", "r²SCAN": -1.36, "PBEsol": -1.25, "RPBE": -1.33}, {"member": "Σ19 (116)[1-10] symmetric tilt boundary", "r²SCAN": -1.33, "PBEsol": -1.23, "RPBE": -1.29}, {"member": "Σ5 (210)[001] symmetric tilt boundary", "r²SCAN": -1.2, "PBEsol": -1.08, "RPBE": -1.14}, {"member": "Σ9 (221)[1-10] symmetric tilt boundary", "r²SCAN": -1.13, "PBEsol": -1.06, "RPBE": -1.01}, {"member": "Σ5 (001) twist boundary", "r²SCAN": -0.98, "PBEsol": -0.87, "RPBE": -0.87}], "agreement": {"margin": 0.05, "all methods": {"on_each_member's_sign": {"agree": 15, "disagree": 0}, "on_each_pair's_order": {"agree": 91, "disagree": 0, "too_close_to_tell": 14}}, "PBEsol against r²SCAN": {"on_each_member's_sign": {"agree": 15, "disagree": 0}, "on_each_pair's_order": {"agree": 95, "disagree": 0, "too_close_to_tell": 10}, "mean_difference": 0.0833, "mean_absolute_difference_as_percent_of_the_mean_size": 8.4, "mean_absolute_difference_in_changes_between_members_as_percent_of_their_mean_size": 11.1}, "RPBE against r²SCAN": {"on_each_member's_sign": {"agree": 15, "disagree": 0}, "on_each_pair's_order": {"agree": 93, "disagree": 0, "too_close_to_tell": 12}, "mean_difference": 0.0527, "mean_absolute_difference_as_percent_of_the_mean_size": 5.6, "mean_absolute_difference_in_changes_between_members_as_percent_of_their_mean_size": 14.1}}}, {"quantity": "change in the ideal work of separation, in eV for each guest, when the boundary is parted into two free faces, with the guest in its lowest form on or just under either face", "methods_and_checks": ["r²SCAN relaxations, from a learned potential's search, with the other methods as single points on those structures, scaled to their own lattices. They're at 0 K, with one guest in a small periodic cell. In our tests on 14 cases in metals, twice the area moved the lowest segregation energy by 0.04 eV on average (6% of the mean size, and at most 0.20 eV), and the change in the work of separation by 0.05 eV on average (5% of the mean size, and at most 0.39 eV). Harder searches on other potentials found a form over 0.05 eV lower, in the bulk or at the boundary, in none of 40 random cases, and on the faces in 1 of 40. This sort passed its lab check, of the sign of a guest's effect on cohesion in metals. Most of those measurements are loose, and the size of the change is unchecked."], "members": [{"member": "Σ3 (112)[1-10] symmetric tilt boundary", "r²SCAN": -1.84, "PBEsol": -1.72, "RPBE": -1.98}, {"member": "Σ3 (110) twist boundary", "r²SCAN": -1.57, "PBEsol": -1.41, "RPBE": -1.8}, {"member": "Σ5 (310)[001] symmetric tilt boundary", "r²SCAN": -1.8, "PBEsol": -1.75, "RPBE": -1.86}, {"member": "Σ13 (431)[-111] symmetric tilt boundary", "r²SCAN": -1.58, "PBEsol": -1.48, "RPBE": -1.66}, {"member": "Σ11 (332)[1-10] symmetric tilt boundary", "r²SCAN": -1.27, "PBEsol": -1.29, "RPBE": -1.47}, {"member": "Σ13 (510)[001] symmetric tilt boundary", "r²SCAN": -1.54, "PBEsol": -1.48, "RPBE": -1.49}, {"member": "Σ7 (321)[-111] symmetric tilt boundary", "r²SCAN": -1.46, "PBEsol": -1.39, "RPBE": -1.54}, {"member": "Σ3 (111)[1-10] symmetric tilt boundary", "r²SCAN": -0.99, "PBEsol": -1.0, "RPBE": -1.16}, {"member": "Σ11 (113)[1-10] symmetric tilt boundary", "r²SCAN": -1.01, "PBEsol": -1.01, "RPBE": -1.07}, {"member": "Σ17 (530)[001] symmetric tilt boundary", "r²SCAN": -1.72, "PBEsol": -1.67, "RPBE": -1.78}, {"member": "Σ9 (114)[1-10] symmetric tilt boundary", "r²SCAN": -1.25, "PBEsol": -1.23, "RPBE": -1.32}, {"member": "Σ19 (116)[1-10] symmetric tilt boundary", "r²SCAN": -1.4, "PBEsol": -1.37, "RPBE": -1.39}, {"member": "Σ5 (210)[001] symmetric tilt boundary", "r²SCAN": -1.51, "PBEsol": -1.54, "RPBE": -1.6}, {"member": "Σ9 (221)[1-10] symmetric tilt boundary", "r²SCAN": -1.39, "PBEsol": -1.38, "RPBE": -1.54}, {"member": "Σ5 (001) twist boundary", "note": "The host's moves on the faces count from a stored cell, which moves by up to 0.5 Å with no guest.", "r²SCAN": -1.59, "PBEsol": -1.66, "RPBE": -1.72}], "agreement": {"margin": 0.05, "all methods": {"on_each_member's_sign": {"agree": 15, "disagree": 0}, "on_each_pair's_order": {"agree": 79, "disagree": 6, "too_close_to_tell": 20}}, "PBEsol against r²SCAN": {"on_each_member's_sign": {"agree": 15, "disagree": 0}, "on_each_pair's_order": {"agree": 84, "disagree": 2, "too_close_to_tell": 19}, "mean_difference": 0.036, "mean_absolute_difference_as_percent_of_the_mean_size": 3.6, "mean_absolute_difference_in_changes_between_members_as_percent_of_their_mean_size": 24.3}, "RPBE against r²SCAN": {"on_each_member's_sign": {"agree": 15, "disagree": 0}, "on_each_pair's_order": {"agree": 87, "disagree": 1, "too_close_to_tell": 17}, "mean_difference": -0.0973, "mean_absolute_difference_as_percent_of_the_mean_size": 7.2, "mean_absolute_difference_in_changes_between_members_as_percent_of_their_mean_size": 29.4}}}]}